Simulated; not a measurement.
{"series": "Adsorption of the chlorosilanes on β-Si₃N₄(0001) with 6.0 F and 6.0 NH per nm²", "what_changes": "the number of Cl", "about": "These values are gathered from the members' own records, and the series may have further members that aren't given here. A pair of members is compared in the methods that have both. The methods disagree on it if two put it in opposite orders, each by more than any stated margin, and it's otherwise too close to tell if one is within that margin. Signs are counted likewise. A percentage is null where the mean size is within the margin. Agreement between methods doesn't show that they're right.", "quantities": [{"quantity": "adsorption energy, in eV", "methods_and_checks": ["Plane-wave PAW DFT, with one adsorbate in a periodic slab's cell. A learned potential proposed the poses, r²SCAN+rVV10 relaxed the best, and the other functionals took its lowest structure, which they relaxed again on metals and left as it was elsewhere, so another form may be lower in them. Each value is for the lowest structure found in which the adsorbate stays whole, counted from the clean slab and the free adsorbate, and is negative for binding. A member that reacted in every start, or in effect in its lowest structure, is missing. Reactions weren't searched for and no barrier was calculated, so a member with no remark on a lower product may be only metastable too. Members can also differ in their cell, as each one's coverage shows, and unlike surfaces in their slab's thickness and in how fully they're ended."], "members": [{"member": "SiH4", "note": "0.7 per nm²; no bond to the surface; its class is unchecked against measurements", "r²SCAN+rVV10": -0.26, "rev-vdW-DF2": -0.23, "RPBE-D3": -0.25, "HSE06-D3": -0.31, "ωB97M-V": -0.29}, {"member": "SiHCl3", "note": "0.7 per nm²; no bond to the surface; its class is unchecked against measurements", "r²SCAN+rVV10": -0.45, "rev-vdW-DF2": -0.35, "RPBE-D3": -0.38, "HSE06-D3": -0.51, "ωB97M-V": -0.5}, {"member": "SiCl4", "note": "0.7 per nm²; no bond to the surface; its class is unchecked against measurements", "r²SCAN+rVV10": -0.39, "rev-vdW-DF2": -0.32, "RPBE-D3": -0.35, "HSE06-D3": -0.46, "ωB97M-V": -0.42}], "agreement": {"margin": 0.05, "all methods": {"on_each_member's_sign": {"agree": 3, "disagree": 0}, "on_each_pair's_order": {"agree": 2, "disagree": 0, "too_close_to_tell": 1}}, "rev-vdW-DF2 against r²SCAN+rVV10": {"on_each_member's_sign": {"agree": 3, "disagree": 0}, "on_each_pair's_order": {"agree": 2, "disagree": 0, "too_close_to_tell": 1}, "mean_difference": 0.0667, "mean_absolute_difference_as_percent_of_the_mean_size": 18.2, "mean_absolute_difference_in_changes_between_members_as_percent_of_their_mean_size": 36.8}, "RPBE-D3 against r²SCAN+rVV10": {"on_each_member's_sign": {"agree": 3, "disagree": 0}, "on_each_pair's_order": {"agree": 2, "disagree": 0, "too_close_to_tell": 1}, "mean_difference": 0.04, "mean_absolute_difference_as_percent_of_the_mean_size": 10.9, "mean_absolute_difference_in_changes_between_members_as_percent_of_their_mean_size": 31.6}, "HSE06-D3 against r²SCAN+rVV10": {"on_each_member's_sign": {"agree": 3, "disagree": 0}, "on_each_pair's_order": {"agree": 2, "disagree": 0, "too_close_to_tell": 1}, "mean_difference": -0.06, "mean_absolute_difference_as_percent_of_the_mean_size": 16.4, "mean_absolute_difference_in_changes_between_members_as_percent_of_their_mean_size": 10.5}, "ωB97M-V against r²SCAN+rVV10": {"on_each_member's_sign": {"agree": 3, "disagree": 0}, "on_each_pair's_order": {"agree": 3, "disagree": 0}, "mean_difference": -0.0367, "mean_absolute_difference_as_percent_of_the_mean_size": 10.0, "mean_absolute_difference_in_changes_between_members_as_percent_of_their_mean_size": 10.5}}}]}